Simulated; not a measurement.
{"formula": "Ba2Cu3Al5", "space_group": "Ibam", "property": "plasma frequency and Fermi velocity", "method": {"name": "r²SCAN", "program": "The DFT code and BoltzTraP2 26.3.1", "known_error": "In our tests on 28 metals, its plasma frequencies missed the measured ones by 13% in the median and were mostly too high, most of all in the magnets Fe and FeSn, at 1.7 and 2.6 times the measured."}, "notes": ["BoltzTraP2 interpolated the bands from 13200 irreducible k-points. The sums over the Fermi surface are at 300 K, without spin–orbit coupling. The plasma frequency is Drude's, unscreened. All electrons are taken to have one mean free path λ, which isn't calculated. Correlations that make electrons heavier are left out."], "structure": {"cell": {"a": 11.144, "b": 12.569, "c": 6.178}, "sites": [["Ba", "8j", 0.2412, 0.127, 0], ["Cu", "4a", 0, 0, 0.25], ["Cu", "8j", 0.1286, 0.3825, 0], ["Al", "4b", 0.5, 0, 0.25], ["Al", "8g", 0, 0.2717, 0.25], ["Al", "8j", 0.1127, 0.8765, 0]], "relaxed_in": "r²SCAN", "starting_structure": "a guess, made by putting other elements into a known structure and scaling its cell"}, "values": {"plasma_frequency_eV": 3.56, "rms_fermi_velocity_1e5_m_per_s": 4.31, "resistivity_times_mean_free_path_1e-16_ohm_m2": 18.1, "lowest_plasma_frequency_eV": 2.99, "highest_plasma_frequency_eV": 3.85, "resistivity_times_mean_free_path_along_best_axis_1e-16_ohm_m2": 15.9, "resistivity_times_mean_free_path_along_worst_axis_1e-16_ohm_m2": 24.6}, "ground_state": {"method": "r²SCAN", "program": "dft", "energy_above_hull_meV_per_atom": 142, "magnetic_order": "none"}, "notes_on_the_results": {"notes": ["The plasma frequency is 3.85 eV along b, 3.76 along c and 2.99 along a, with a root mean square of 3.56. On their own k-mesh, these sums have 0.56 states per eV and atom at the Fermi level.", "The resistivity times λ is 15.9 × 10⁻¹⁶ Ω m² along c, 16.1 along b and 24.6 along a, with a harmonic mean of 18.1."]}, "run_times": {"this_property": ["r²SCAN single point with band energies, 34 runs (20 atoms, 144 k-points): from 8 s (bands at 38 k-points) to 2.3 min (bands at 825 k-points) on 16 vCPUs, summing to 36 min.", "BoltzTraP2, band interpolation and Boltzmann transport, 5 runs (20 atoms): from 4 s (9 bands, 38 irreducible k-points) to 26 s (10 bands, 1,619 irreducible k-points) on 4 vCPUs (AMD EPYC), summing to 48 s.", "BoltzTraP2, band interpolation and Boltzmann transport, 2 runs (20 atoms, 10 bands): 88 s (4,508 irreducible k-points) and 9.4 min (13,200 irreducible k-points) on 32 vCPUs.", "Together these used 15 vCPU-hours."]}}